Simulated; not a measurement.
{"formula": "Rb2KCmF6", "space_group": "P2_1/c", "property": "magnetic ground state among collinear orders", "method": {"name": "r²SCAN", "program": "dft", "known_error": "On compounds of Ce, Yb and the actinides in our tests, it told rightly whether a magnet has a net moment or is an antiferromagnet in 29 of 41, and gave moments to 30 of 43 that have no magnetic order."}, "notes": ["The moments are spins alone, and a site's is that within a sphere whose radius is about 0.4 of its atom's shortest bond.", "The values with spin–orbit coupling rest on a further run, with no atom moved and the spins started along c. All the others leave it out.", "Nearly all the compounds of Cm from which the hull is built are copies of like elements' compounds, so a missing competing phase is likelier than usual.", "The gap of a halide in r²SCAN is typically 25 to 35% too narrow, by our tests.", "With spin–orbit coupling a gap in r²SCAN is usually too narrow, so it needn't be nearer the real one than the gap without."], "caution": "Some of these results are doubtful; see the notes after them.", "values": {"magnetic_order": "ferromagnetic", "kind_of_order_is_decided_in_this_method": false, "net_moment_μB_per_formula_unit": 7.0, "magnetisation_T": 0.39, "site_moments_μB": {"Cm": 6.36}, "with_spin_orbit": {"sizes_of_spin_moments_μB": {"Cm": 6.18}, "net_spin_moment_μB_per_formula_unit": 6.83}, "without_it_on_the_same_k_points": {"sizes_of_spin_moments_μB": {"Cm": 6.36}, "net_spin_moment_μB_per_formula_unit": 7.0}}, "structure": {"cell": {"a": 6.559, "b": 6.775, "c": 11.306, "beta": 124.62}, "sites": [["Rb", "4e", 0.2296, 0.0509, 0.7469], ["K", "2a", 0, 0, 0], ["Cm", "2d", 0.5, 0, 0.5], ["F", "4e", 0.1744, 0.1887, 0.4521], ["F", "4e", 0.2528, 0.7286, 0.4374], ["F", "4e", 0.3727, 0.0465, 0.2682]], "relaxed_in": "r²SCAN", "starting_structure": "a guess, made by putting other elements into another crystal's structure, with its cell estimated from like compounds, by learned potentials and a fit to DFT's volumes"}, "ground_state": {"method": "r²SCAN", "program": "dft", "energy_above_hull_meV_per_atom": 33}, "notes_on_the_results": {"notes": ["The lowest orders that were compared lie within 1 meV per magnetic atom of each other, so in this method the crystal would order only below about 10 K, if at all, unless other pairs of spins couple more strongly.", "The magnetic order is undecided, since the lowest states are too close to rank with confidence. One of them has opposed spins and no net moment, and the values are for another.", "This is the lowest state found from eight collinear starts. The gap depends on the order: in r²SCAN and on the same k-points, another state, with opposed spins and no net moment, has a gap that is 0.07 eV wider."]}}